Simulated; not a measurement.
{"formula": "BaCu2In3", "space_group": "P6/mmm", "property": "plasma frequency and Fermi velocity", "method": {"name": "r²SCAN", "program": "The DFT code and BoltzTraP2 26.3.1", "known_error": "In our tests on 28 metals, its plasma frequencies missed the measured ones by 13% in the median and were mostly too high, most of all in the magnets Fe and FeSn, at 1.7 and 2.6 times the measured."}, "notes": ["BoltzTraP2 interpolated the bands from 297 irreducible k-points. The sums over the Fermi surface are at 300 K, without spin–orbit coupling. The plasma frequency is Drude's, unscreened. All electrons are taken to have one mean free path λ, which isn't calculated. Correlations that make electrons heavier are left out."], "values": {"plasma_frequency_eV": 5.33, "rms_fermi_velocity_1e5_m_per_s": 8.37, "resistivity_times_mean_free_path_1e-16_ohm_m2": 15.1, "lowest_plasma_frequency_eV": 5.22, "highest_plasma_frequency_eV": 5.55, "resistivity_times_mean_free_path_along_best_axis_1e-16_ohm_m2": 13.8, "resistivity_times_mean_free_path_along_worst_axis_1e-16_ohm_m2": 15.8}, "structure": {"cell": {"a": 6.105, "c": 4.301}, "sites": [["Ba", "1a", 0, 0, 0], ["Cu", "2c", "1/3", "2/3", 0], ["In", "3g", 0.5, 0, 0.5]], "relaxed_in": "r²SCAN", "starting_structure": "a guess, made by putting other elements into a known structure and scaling its cell"}, "ground_state": {"method": "r²SCAN", "program": "dft", "energy_above_hull_meV_per_atom": 112, "magnetic_order": "none"}, "notes_on_the_results": {"notes": ["The plasma frequency is 5.22 eV in the ab plane and 5.55 along c, with a root mean square of 5.33. On their own k-mesh, these sums have 0.36 states per eV and atom at the Fermi level.", "The resistivity times λ is 15.8 × 10⁻¹⁶ Ω m² in the ab plane and 13.8 along c, with a harmonic mean of 15.1."]}, "run_times": {"this_property": ["r²SCAN single point with band energies, 2 runs (6 atoms, 441 k-points): 16 s (bands at 60 k-points) and 16 s (bands at 128 k-points) on 4 vCPUs (AMD EPYC).", "r²SCAN single point with band energies, 3 runs (6 atoms, 441 k-points): from 8 s (bands at 297 k-points) to 13 s (bands at 320 k-points) on 16 vCPUs (AMD EPYC), summing to 34 s.", "BoltzTraP2, band interpolation and Boltzmann transport, 3 runs (6 atoms, 6 bands): from 11 s (297 irreducible k-points) to 15 s (60 irreducible k-points) on 4 vCPUs (AMD EPYC), summing to 40 s.", "Together these used 14 vCPU-minutes."]}}